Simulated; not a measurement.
{"material": "P4/nmm PbClF(001) on P6₃/m AcBr₃(10-11)", "family": "junctions of semiconductors and insulators", "design": {"substrate": "AcBr3", "film": "PbClF", "fit": 1}, "method": "One abrupt interface between two stoichiometric slabs in vacuum, at 0 K, with the film strained to the substrate. Indices are on the axes of each space group's standard setting. Each crystal was relaxed beforehand in r²SCAN+rVV10 in VASP. The learned potential PET-MAD ranked its faces and endings, and with D3 chose the arrangement, and but for magnetic metals and some other magnets set the film's thinning and inner displacements and each slab's far face, which DFT holds as they are. r²SCAN+rVV10 in our DFT code (PAW, 480 eV, dipole correction) relaxed up to 6 Å on each side of the interface, and the same atoms of each slab alone, for up to three pairs of endings. The values are those of the pair with the highest work of separation less the cost of its two cuts, which is the potential's less what the bare slabs gain in DFT. Band edges are those of the unstrained bulk crystals in HSE06, plus any spin–orbit shift, lined up by the atoms' potentials in each slab's middle, and followed to the interface along any field there. The spin–orbit shifts of PbClF are HSE06's own, on that build. They're how far the whole zone's edges move, against the mean potential, when the coupling is turned on. The spin–orbit shifts of AcBr₃ are from r²SCAN in VASP.", "check_against_measurements": {"summary": "The valence offsets were compared with published measurements on 103 pairs, whatever face was measured, and the conduction offsets on 40, many of them derived from measured gaps. They were 0.91 and 0.93 eV off (root mean square). Half of the valence offsets were within 0.38 eV, but 19 missed by over 1 eV, and the worst by 3.9 eV. Sorted afterwards, those with a face that is said to be made neutral by a partly filled plane, or with a warning of a field, did no better than predicting no change, and those with a gap of over 6 eV were about 1.2 eV off. The work and the dipole are unchecked. About a fifth of the library was added after this comparison: most of its magnets, ordered alloys and semimetals, every crystal of over 24 atoms, and those with Pr, Nd or a noble gas.", "properties": {"valence offset": {"bar": "missed, with a mean error in a change of 0.92 eV, against a bar of 0.35 and 1.76 for predicting no change", "least_change_taken_as_resolved": "0.95 eV"}, "conduction offset": {"bar": "missed, with a mean error in a change of 0.70 eV, against a bar of 0.35 and 1.42 for predicting no change", "least_change_taken_as_resolved": "0.95 eV"}}}, "warnings": ["Nothing tests how far the two crystals would react in time, or whether this interface could be grown. Other faces, endings or oxygen contents can give very different values."], "caution": "Some of these results are doubtful; see the notes after them.", "substrate": {"formula": "AcBr3", "space_group": "P6_3/m", "lattice_lengths_A": [8.083, 8.083, 4.706], "face": "(10-11)", "cells_in_the_ending": 1, "outer_planes_before_relaxing": "Br, Br at 0.5 Å, AcBr at 1.4 Å, AcBr at 2.2 Å", "on_the_relaxed_bare_face": "each element's outermost atom lies at a depth of 0.0 Å for Br and 1.5 Å for Ac", "hse06_gap_eV": 4.93, "r2scan_rvv10_gap_without_spin_orbit_coupling_eV": 4.54, "spin_orbit_coupling_included": true, "bare_ionisation_energy_eV": 7.72, "bare_electron_affinity_eV": 2.79}, "film": {"formula": "PbClF", "space_group": "P4/nmm", "lattice_lengths_A": [4.088, 4.088, 7.194], "face": "(001)", "cells_in_the_ending": 1, "outer_planes_before_relaxing": "Cl, Pb at 1.0 Å, F₂ at 2.5 Å", "on_the_relaxed_bare_face": "each element's outermost atom lies at a depth of 0.0 Å for Cl, 1.1 Å for Pb and 2.5 Å for F", "note": "The lattice lengths are the unstrained crystal's, and the bare levels the strained film's.", "hse06_gap_eV": 4.19, "r2scan_rvv10_gap_without_spin_orbit_coupling_eV": 3.88, "spin_orbit_coupling_included": true, "bare_ionisation_energy_eV": 8.14, "bare_electron_affinity_eV": 3.95}, "fit": "4 cells of PbClF(001) on 1 of AcBr₃(10-11), with [010] along [1-210], in 68.2 Å² and 112 atoms; the film is strained by +3.2% and −1.1% in the plane and −1.1% along its normal", "values": {"valence_offset_eV": -0.72, "conduction_offset_eV": -1.46, "work_of_separation_J_per_m2": 0.31, "shortest_distance_across_A": 3.06, "interface_dipole_eV": -0.3, "alignment": "staggered (type II), with the lower conduction edge in PbClF and the higher valence edge in AcBr₃"}, "standard_errors": {}, "definitions": {"valence_offset_eV": "The film's valence edge less the substrate's.", "conduction_offset_eV": "The film's conduction edge less the substrate's.", "work_of_separation_J_per_m2": "The energy to part the interface into two relaxed slabs, with the film still strained.", "shortest_distance_across_A": "The shortest distance between an atom of the substrate and one of the film.", "interface_dipole_eV": "How far joining raises the film's levels against the substrate's, from where a common vacuum level puts them."}, "search": ["the learned potential PET-MAD, with D3's dispersion, relaxed 32 placings, and has a work of separation of 0.35 J/m² for this one", "AcBr₃ ends, before relaxing and in one cell of its face, in Br, Br at 0.5 Å, AcBr at 1.4 Å, AcBr at 2.2 Å", "PbClF ends, before relaxing and in one cell of its face, in Cl, Pb at 1.0 Å, F₂ at 2.5 Å"], "other_endings": [], "bonding": "shortest distance across 3.06 Å (Pb–Br, the film's atom first); contacts within 1.17 times their covalent radii and 0.7 Å of both atoms' shortest: Pb–Br 1.5 per nm² at 3.06 Å, Cl–Ac 2.9 per nm² at 3.12–3.54 Å", "structure": {"cell_A": [[8.083, 0.0, 0.0], [4.042, 8.435, 0.0], [0.0, 0.0, 53.76]], "symbols": "Br Br Br Ac Ac Br Br Br Br Br Br Ac Ac Br Br Br Br Br Br Ac Ac Br Br Br Br Br Br Ac Ac Br Br Br Br Br Br Ac Ac Br Br Br Cl Pb F F Pb Cl Cl Pb F F Pb Cl Cl Pb F F Pb Cl Cl Pb F F Pb Cl Cl Pb F F Pb Cl Cl Pb F F Pb Cl Cl Pb F F Pb Cl Cl Pb F F Pb Cl Cl Pb F F Pb Cl Cl Pb F F Pb Cl Cl Pb F F Pb Cl Cl Pb F F Pb Cl", "substrate_atoms": 40, "positions_from_the_learned_potential_A": [[10.27, 6.24, 6.82], [8.56, 2.44, 6.94], [7.01, 7.64, 7.71], [4.07, 8.09, 8.43], [8.14, 4.9, 8.89], [4.89, 5.02, 9.08], [6.7, 2.04, 9.94], [9.96, 6.97, 10.47], [2.12, 3.14, 10.58], [5.45, 8.04, 11.22], [7.28, 5.04, 11.98], [4.04, 5.28, 12.13], [8.08, 2.03, 12.78], [4.89, 2.32, 12.97], [10.83, 7.72, 13.77], [9.97, 4.19, 14.23], [2.15, 0.51, 14.59], [5.34, 5.41, 15.05], [7.23, 2.37, 15.85], [4.04, 2.66, 16.04], [4.04, 7.84, 16.69], [8.93, 8.13, 16.88], [2.74, 5.09, 17.68], [1.89, 1.56, 18.14], [6.19, 6.32, 18.5], [5.34, 2.78, 18.96], [11.27, 8.18, 19.75], [4.04, 0.03, 19.94], [4.02, 5.23, 20.63], [8.9, 5.51, 20.81], [2.62, 2.47, 21.47], [5.95, 7.39, 22.0], [6.17, 3.61, 22.28], [5.4, 0.1, 22.94], [3.21, 5.58, 23.68], [8.02, 5.78, 23.91], [3.86, 2.45, 24.33], [9.04, 3.01, 24.82], [6.5, 8.17, 25.33], [5.92, 4.28, 25.67], [6.06, 8.18, 46.94], [8.08, 6.04, 45.87], [6.07, 6.06, 44.4], [8.09, 8.17, 44.39], [6.06, 8.17, 42.93], [8.08, 6.06, 41.88], [6.06, 8.17, 39.75], [8.08, 6.06, 38.72], [6.06, 6.06, 37.25], [8.08, 8.17, 37.26], [6.06, 8.17, 35.79], [8.08, 6.06, 34.77], [6.06, 8.17, 32.63], [8.07, 6.09, 31.63], [6.1, 6.07, 30.1], [8.08, 8.16, 30.12], [5.99, 8.16, 28.58], [8.43, 6.02, 27.26], [10.11, 8.18, 46.94], [4.03, 6.04, 45.87], [10.11, 6.06, 44.4], [4.04, 8.17, 44.39], [10.1, 8.17, 42.93], [4.04, 6.06, 41.88], [10.1, 8.17, 39.75], [4.04, 6.06, 38.72], [10.1, 6.06, 37.25], [4.04, 8.17, 37.26], [10.1, 8.17, 35.79], [4.04, 6.06, 34.77], [10.1, 8.17, 32.63], [4.05, 6.03, 31.62], [10.07, 6.06, 30.12], [4.04, 8.15, 30.17], [10.13, 8.1, 28.71], [3.98, 6.2, 27.7], [6.06, 3.96, 46.94], [8.08, 1.82, 45.87], [6.07, 1.84, 44.4], [8.09, 3.96, 44.39], [6.06, 3.95, 42.93], [8.08, 1.84, 41.88], [6.06, 3.95, 39.75], [8.08, 1.84, 38.72], [6.06, 1.84, 37.25], [8.08, 3.95, 37.26], [6.06, 3.95, 35.79], [8.08, 1.84, 34.77], [6.06, 3.95, 32.63], [8.1, 1.84, 31.6], [6.02, 1.86, 30.16], [8.13, 3.99, 30.12], [6.05, 3.92, 28.73], [8.04, 1.73, 27.78], [2.02, 3.96, 46.94], [4.03, 1.82, 45.87], [2.02, 1.84, 44.4], [4.04, 3.96, 44.39], [2.02, 3.95, 42.93], [4.04, 1.84, 41.88], [2.02, 3.95, 39.75], [4.04, 1.84, 38.72], [2.02, 1.84, 37.25], [4.04, 3.95, 37.26], [2.02, 3.95, 35.79], [4.04, 1.84, 34.77], [2.02, 3.95, 32.63], [4.02, 1.81, 31.62], [2.05, 1.83, 30.11], [4.01, 3.95, 30.12], [2.0, 3.95, 28.66], [4.06, 1.98, 27.43]], "relaxed_positions_A": [[10.27, 6.24, 6.82], [8.56, 2.44, 6.94], [7.01, 7.64, 7.71], [4.07, 8.09, 8.43], [8.14, 4.9, 8.89], [4.89, 5.02, 9.08], [6.7, 2.04, 9.94], [9.96, 6.97, 10.47], [2.12, 3.14, 10.58], [5.45, 8.04, 11.22], [7.28, 5.04, 11.98], [4.04, 5.28, 12.13], [8.08, 2.03, 12.78], [4.89, 2.32, 12.97], [10.83, 7.72, 13.77], [9.97, 4.19, 14.23], [2.15, 0.51, 14.59], [5.34, 5.41, 15.05], [7.23, 2.37, 15.85], [4.04, 2.66, 16.04], [4.04, 7.84, 16.69], [8.93, 8.13, 16.88], [2.74, 5.09, 17.68], [1.89, 1.56, 18.14], [6.19, 6.32, 18.5], [5.34, 2.78, 18.96], [11.27, 8.18, 19.75], [4.04, 0.03, 19.94], [4.04, 5.22, 20.6], [8.94, 5.53, 20.83], [2.69, 2.46, 21.54], [5.95, 7.34, 21.99], [6.2, 3.67, 22.34], [5.36, 0.14, 22.97], [3.19, 5.59, 23.67], [8.04, 5.81, 23.91], [3.92, 2.5, 24.4], [9.12, 3.11, 24.98], [6.59, 8.2, 25.36], [5.93, 4.37, 25.72], [6.07, 8.21, 46.94], [8.08, 6.07, 45.88], [6.07, 6.09, 44.41], [8.09, 8.2, 44.4], [6.07, 8.19, 42.94], [8.09, 6.08, 41.89], [6.06, 8.19, 39.76], [8.08, 6.08, 38.73], [6.06, 6.08, 37.26], [8.09, 8.19, 37.27], [6.06, 8.19, 35.8], [8.09, 6.08, 34.78], [6.06, 8.19, 32.64], [8.07, 6.12, 31.65], [6.1, 6.1, 30.12], [8.08, 8.19, 30.15], [6.03, 8.19, 28.61], [8.36, 6.05, 27.42], [10.11, 8.21, 46.94], [4.04, 6.07, 45.88], [10.11, 6.09, 44.41], [4.05, 8.2, 44.4], [10.11, 8.19, 42.94], [4.04, 6.08, 41.89], [10.11, 8.19, 39.76], [4.04, 6.08, 38.73], [10.1, 6.08, 37.26], [4.04, 8.19, 37.27], [10.11, 8.19, 35.8], [4.04, 6.08, 34.78], [10.11, 8.19, 32.64], [4.06, 6.06, 31.62], [10.08, 6.09, 30.18], [4.05, 8.17, 30.21], [10.14, 8.15, 28.75], [3.97, 6.24, 27.75], [6.07, 3.99, 46.94], [8.08, 1.85, 45.88], [6.07, 1.87, 44.41], [8.09, 3.98, 44.4], [6.07, 3.98, 42.94], [8.09, 1.87, 41.89], [6.06, 3.97, 39.76], [8.08, 1.87, 38.73], [6.06, 1.87, 37.26], [8.09, 3.97, 37.27], [6.06, 3.98, 35.8], [8.09, 1.87, 34.78], [6.06, 3.97, 32.64], [8.1, 1.86, 31.59], [6.02, 1.89, 30.19], [8.14, 4.02, 30.17], [6.07, 3.96, 28.75], [8.04, 1.77, 27.85], [2.03, 3.99, 46.94], [4.04, 1.85, 45.88], [2.03, 1.87, 44.41], [4.05, 3.98, 44.4], [2.02, 3.98, 42.94], [4.04, 1.87, 41.89], [2.02, 3.97, 39.76], [4.04, 1.87, 38.73], [2.02, 1.87, 37.26], [4.04, 3.97, 37.27], [2.02, 3.98, 35.8], [4.04, 1.87, 34.78], [2.02, 3.97, 32.64], [4.02, 1.85, 31.62], [2.06, 1.85, 30.13], [4.02, 3.98, 30.16], [2.0, 4.01, 28.7], [4.09, 2.02, 27.48]], "largest_force_eV_per_A": 0.057}, "notes_on_the_results": {"warnings": ["The comparison with measurements had no search of the whole zone, and took every spin–orbit shift from r²SCAN, so it doesn't test how the edges of PbClF are found here."]}, "run_times": ["structure search with the learned potential PET-MAD and D3 (112 atoms): 352 s on 16 vCPUs (AMD EPYC).", "r²SCAN+rVV10 potentials and edges of a bulk crystal in our DFT code (8 atoms): 7 s on 16 vCPUs (Intel Xeon).", "HSE06 band edges of a bulk crystal in our DFT code (8 atoms): 58 s on 16 vCPUs (AMD EPYC).", "r²SCAN+rVV10 potentials and edges of a bulk crystal in our DFT code (6 atoms): 6 s on 16 vCPUs (AMD EPYC).", "HSE06 band edges of a bulk crystal in our DFT code (6 atoms): 7 s on 16 vCPUs (AMD EPYC).", "r²SCAN+rVV10 relaxation of a slab in our DFT code, 2 runs (40 to 112 atoms): 220 to 1,436 s each on 16 vCPUs (Intel Xeon).", "r²SCAN+rVV10 single point of a slab in our DFT code, 2 runs (40 to 112 atoms): 156 to 2,129 s each on 16 vCPUs (Intel Xeon).", "r²SCAN+rVV10 relaxation of a slab in our DFT code (72 atoms): 92 s on 16 vCPUs (Intel Xeon).", "r²SCAN+rVV10 single point of a slab in our DFT code (72 atoms): 75 s on 16 vCPUs (Intel Xeon).", "HSE06 band edges of AcBr₃, at listed points and over the zone, in our DFT code (8 atoms): 11 s on 16 vCPUs (AMD EPYC).", "HSE06 band edges of PbClF, at listed points and over the zone, in our DFT code (6 atoms): 9 s on 16 vCPUs (AMD EPYC).", "HSE06 band edges of PbClF over the zone, without and with spin–orbit coupling, each started from r²SCAN, in our DFT code (6 atoms): 44 s on 16 vCPUs (Intel Xeon)."]}